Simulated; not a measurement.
{"formula": "Ti8Pt7Al15", "space_group": "Imm2", "property": "plasma frequency and Fermi velocity", "method": {"name": "r²SCAN", "program": "The DFT code and BoltzTraP2 26.3.1", "known_error": "In our tests on 28 metals, its plasma frequencies missed the measured ones by 13% in the median and were mostly too high, most of all in the magnets Fe and FeSn, at 1.7 and 2.6 times the measured."}, "notes": ["BoltzTraP2 interpolated the bands from 353 irreducible k-points. The sums over the Fermi surface are at 300 K, without spin–orbit coupling, averaged over magnetic domains. The plasma frequency is Drude's, unscreened. All electrons are taken to have one mean free path λ, which isn't calculated. Correlations that make electrons heavier are left out.", "These are the figures of the magnetic order that is given, and can change much with that order.", "The remaining notes are on the crystal's structure and ground state.", "r²SCAN can give a metal moments that are too large, or that the real one lacks, and can choose the wrong order."], "caution": "Some of these results are doubtful; see the notes after them.", "structure": {"cell": {"a": 8.658, "b": 8.695, "c": 12.266}, "sites": [["Ti", "2a", 0, 0, 0], ["Ti", "2a", 0, 0, 0.4251], ["Ti", "4c", 0.2419, 0, 0.5904], ["Ti", "8e", 0.2094, 0.215, 0.2096], ["Pt", "2a", 0, 0, 0.7139], ["Pt", "2b", 0, 0.5, 0.2137], ["Pt", "2b", 0, 0.5, 0.712], ["Pt", "8e", 0.2497, 0.2474, 0.9606], ["Al", "2a", 0, 0, 0.2133], ["Al", "4c", 0.2466, 0, 0.8346], ["Al", "4c", 0.3031, 0, 0.0595], ["Al", "4c", 0.3045, 0, 0.365], ["Al", "4d", 0, 0.2455, 0.5882], ["Al", "4d", 0, 0.2437, 0.8323], ["Al", "4d", 0, 0.3139, 0.0539], ["Al", "4d", 0, 0.3044, 0.3638]], "relaxed_in": "r²SCAN", "starting_structure": "a guess, made by putting other elements into another crystal's structure, and relaxing or resizing it with learned potentials"}, "values": {"plasma_frequency_eV": 0.57, "rms_fermi_velocity_1e5_m_per_s": 1.38, "resistivity_times_mean_free_path_1e-16_ohm_m2": 229, "lowest_plasma_frequency_eV": 0.55, "highest_plasma_frequency_eV": 0.59, "resistivity_times_mean_free_path_along_best_axis_1e-16_ohm_m2": 220, "resistivity_times_mean_free_path_along_worst_axis_1e-16_ohm_m2": 235, "spin_polarisation_of_current_percent": 5}, "ground_state": {"method": "r²SCAN", "program": "dft", "energy_above_hull_meV_per_atom": 0, "magnetic_order": "ferrimagnetic", "kind_of_order_is_decided_in_this_method": false}, "notes_on_the_results": {"notes": ["The plasma frequency is 0.59 eV along c, 0.56 along a and 0.55 along b, with a root mean square of 0.57.", "The resistivity times λ is 220 × 10⁻¹⁶ Ω m² along c, 233 along b and 235 along a, with a harmonic mean of 229.", "The mean plasma frequency is 0.41 eV for the majority spin and 0.39 eV for the minority spin, which add in squares. In these sums the two spins have 0.06 and 0.04 states per eV and atom, with root-mean-square velocities of 1.34 and 1.43 × 10⁵ m/s. With one relaxation time, the current's spin polarisation is 5%, in favour of the majority spin.", "In this method it has few carriers, whose number rests on a slight overlap of the bands, so these figures are only rough.", "The remaining notes are on the crystal's structure and ground state.", "The magnetic order is undecided, since the lowest states are too close to rank with confidence.", "In its magnetic order, a distortion shifts atoms by up to 0.02 Å, which is averaged out in the structure that is given."]}, "run_times": {"this_property": ["r²SCAN single point with band energies, 5 runs (30 atoms, 192 k-points, spin-polarised): from 3.0 min (bands at 50 k-points) to 7.5 min (bands at 320 k-points) on 16 vCPUs (Intel Xeon), summing to 30 min.", "BoltzTraP2, band interpolation and Boltzmann transport, 3 runs (30 atoms, 16 bands): from 4 s (50 irreducible k-points) to 5 s (353 irreducible k-points) on 4 vCPUs (AMD EPYC), summing to 13 s.", "Together these used 8.0 vCPU-hours."]}}